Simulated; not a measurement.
{"subject": "Segregation of Si to the Σ13 (510)[001] symmetric tilt boundary of Al (fcc)", "series": ["Guests at the Σ13 (510)[001] symmetric tilt boundary of Al (fcc), in which the guest changes", "Si at the grain boundaries of Al (fcc), in which the boundary changes", "Si at the Σ13 (510)[001] symmetric tilt boundary of fcc metals, in which the host changes"], "method": "Plane-wave PAW r²SCAN, at a cutoff of 300 eV, with no spin–orbit coupling, zero-point energy or entropy. The periodic cell has 204 sites and one guest for every 1.22 nm² of the boundary, 10.2 Å from its images. Its size is fixed, and its second boundary, whose atoms are held, is 13.7 Å away. The learned potential PET-MAD proposed forms at the boundary from 86 starts. r²SCAN relaxed 7 of those forms, mostly the likeliest to be lowest. The perfect crystal, in a cell of 256 sites, was searched likewise. The starts had the guest both on sites and in holes, and an atom that it replaces goes to the perfect crystal. A guest beside a vacancy wasn't tried, and a large one may lie lower there. Relaxations ran to 0.015 eV/Å, looser than the program's default, on 3 k-points with a Gaussian smearing of 0.25 eV. Each energy is a single point on 18 k-points, at a smearing of 0.15 eV, with a search for lower electronic states, extrapolated to no smearing. In those the program solves a few k-points and interpolates to the rest, which isn't its default, and the search's trials take a coarser mesh. The other cells' meshes are about as dense. The other methods are such single points on r²SCAN's lowest structures, scaled to their own volume of Al: PBEsol (300 eV, lengths × 1.0048) and RPBE (300 eV, lengths × 1.0177). Neighbours are an element's atoms up to 1.25 times as far as its nearest. A Bader charge is left out where the program warned that the basins are ill-defined. A segregation energy is a form's energy less that of the guest's lowest form in the perfect crystal, so a negative one means that the boundary binds it. Whether the guest would dissolve or precipitate isn't tested.", "known_errors": "In our tests on 14 cases in metals, twice the area moved the lowest segregation energy by 0.04 eV on average (6% of the mean size, and at most 0.20 eV), and the change in the work of separation by 0.05 eV on average (5% of the mean size, and at most 0.39 eV). Harder searches on other potentials found a form over 0.05 eV lower, in the bulk or at the boundary, in none of 40 random cases, and on the faces in 1 of 40.", "lab_check": "This sort missed its lab check, of segregation energies in metals. Differences between guests' enthalpies in one metal were off by 0.43 eV, or 139% of their measured size. The median of three of our higher-energy boundaries stood for a polycrystal. Ours is the lowest site's energy at 0 K, while a measurement is made hot, and averages over many sites.", "clean_boundary": {"method": "r²SCAN", "crystal": "fcc", "sigma": 13, "disorientation_deg": 22.62, "energy_J_m2": 0.67, "excess_volume_A": 0.38, "work_of_separation_J_m2": 1.64, "roomiest_hole_radius_A": 2.31, "roomiest_hole_radius_in_the_bulk_A": 2.0, "repeat_in_coincidence_cells": 1, "found_by": "A search of 1,780 trials on interatomic potentials, ranked by the learned PET-MAD, varied the grains' slide, the boundary's number of atoms and its repeat, at the crystal's composition. r²SCAN relaxed the lowest candidates, and this is the lowest of those that ended soundly, or the simplest that ties with it. Another form lies within 3% of its energy."}, "in_the_perfect_crystal": [{"form": "in place of Al", "r²SCAN": {"site_without_the_guest": {"neighbours": "12 Al at a mean 2.82 Å", "Voronoi_volume_A3": 15.9}, "guest_to_neighbours_A": {"Al": [2.81, 2.81, 2.81, 2.81, 2.81, 2.81, 2.81, 2.81, 2.81, 2.81, 2.81, 2.81]}, "guest_Voronoi_volume_A3": 15.7, "largest_move_of_the_host_A": 0.02, "guest_Bader_charge_e": -1.62}}], "at_the_boundary": [{"form": "in place of Al, 0.1 Å from the plane (the tightest site)", "such_places_per_nm2": 2.46, "r²SCAN": {"site_without_the_guest": {"neighbours": "10 Al at a mean 2.70 Å", "Voronoi_volume_A3": 14.9}, "guest_to_neighbours_A": {"Al": [2.61, 2.62, 2.62, 2.62, 2.62, 2.63, 2.65, 2.69, 2.82, 2.83]}, "guest_Voronoi_volume_A3": 14.5, "largest_move_of_the_host_A": 0.06, "segregation_energy_eV": -0.44}}, {"form": "in place of Al, 1.5 Å from the plane", "such_places_per_nm2": 2.46, "r²SCAN": {"site_without_the_guest": {"neighbours": "10 Al at a mean 2.77 Å", "Voronoi_volume_A3": 16.5}, "guest_to_neighbours_A": {"Al": [2.55, 2.62, 2.63, 2.67, 2.68, 2.76, 2.83, 2.84, 2.88, 2.88]}, "guest_Voronoi_volume_A3": 15.9, "largest_move_of_the_host_A": 0.09, "guest_Bader_charge_e": -2.16, "segregation_energy_eV": -0.31}}, {"form": "near a site of Al, whose atom it has pushed into a hole, 1.5 Å from the plane", "such_places_per_nm2": 2.46, "r²SCAN": {"site_without_the_guest": {"neighbours": "11 Al at a mean 3.03 Å", "Voronoi_volume_A3": 20.6}, "guest_off_that_site_A": 0.99, "guest_to_neighbours_A": {"Al": [2.39, 2.54, 2.56, 2.56, 2.58, 2.73, 2.74]}, "guest_Voronoi_volume_A3": 15.5, "largest_move_of_the_host_but_for_the_pushed_atom_A": 0.21, "guest_Bader_charge_e": -2.65, "segregation_energy_eV": -0.3}}, {"form": "interstitial, 1.1 Å from the plane", "such_places_per_nm2": 2.46, "r²SCAN": {"nearest_site_of_the_clean_cell_A": 1.65, "guest_to_neighbours_A": {"Al": [2.38, 2.54, 2.56, 2.56, 2.57, 2.78, 2.78]}, "guest_Voronoi_volume_A3": 15.3, "largest_move_of_the_host_A": 0.74, "guest_Bader_charge_e": -2.62, "segregation_energy_eV": -0.3}}, {"form": "in place of Al, 1.1 Å from the plane", "such_places_per_nm2": 2.46, "r²SCAN": {"site_without_the_guest": {"neighbours": "10 Al at a mean 2.83 Å", "Voronoi_volume_A3": 17.7}, "guest_to_neighbours_A": {"Al": [2.57, 2.61, 2.65, 2.66, 2.68, 2.72, 2.76, 2.79]}, "guest_Voronoi_volume_A3": 17.2, "largest_move_of_the_host_A": 0.18, "guest_Bader_charge_e": -2.06, "segregation_energy_eV": -0.29}}, {"form": "interstitial, on the plane", "such_places_per_nm2": 2.46, "r²SCAN": {"nearest_site_of_the_clean_cell_A": 2.17, "guest_to_neighbours_A": {"Al": [2.51, 2.54, 2.61, 2.62, 2.64, 2.65, 2.68, 2.79, 2.83, 2.87]}, "guest_Voronoi_volume_A3": 14.6, "largest_move_of_the_host_A": 0.45, "guest_Bader_charge_e": -2.45, "segregation_energy_eV": -0.27}}, {"form": "in place of Al, 0.7 Å from the plane (the roomiest site)", "such_places_per_nm2": 2.46, "r²SCAN": {"site_without_the_guest": {"neighbours": "11 Al at a mean 3.03 Å", "Voronoi_volume_A3": 20.6}, "guest_off_that_site_A": 1.21, "guest_to_neighbours_A": {"Al": [2.67, 2.73, 2.73, 2.78, 2.78, 2.79, 2.8, 2.8]}, "guest_Voronoi_volume_A3": 19.6, "largest_move_of_the_host_A": 0.12, "guest_Bader_charge_e": -1.58, "segregation_energy_eV": -0.09}}], "lowest_form": {"segregation_energy_eV": {"r²SCAN": -0.44, "PBEsol": -0.36, "RPBE": -0.34}, "agreement": "The methods agree on the sign. In r²SCAN, PBEsol and RPBE the boundary binds the guest. They span 0.10 eV, or 23% of the largest."}, "cohesion": {"method": "The cell is parted at the weakest cut that was found for the clean boundary (others may be as weak) by 13 Å of vacuum, with a dipole correction, and relaxed. The change in the work of separation is the guest's energy on the faces less that in its lowest form at the boundary (Rice and Wang's measure), so a positive one strengthens it and a negative one embrittles it. This is ideal brittle parting, with no plasticity, and it matters only as far as the guest gathers there. r²SCAN relaxed 3 of the potential's forms on the faces.", "lab_check": "This sort passed its lab check, of the sign of a guest's effect on cohesion in metals. Most of those measurements are loose, and the size of the change is unchecked.", "with_the_guest_in_its_lowest_form_on_or_just_under_either_face": {"form": "in place of Al, 0.3 Å beneath the outermost plane of a face", "r²SCAN": {"site_without_the_guest": {"neighbours": "6 Al at a mean 2.76 Å"}, "guest_off_that_site_A": 0.31, "guest_to_neighbours_A": {"Al": [2.59, 2.64, 2.64, 2.66, 2.68, 2.68]}, "largest_move_of_the_host_A": 0.14, "guest_Bader_charge_e": -1.99, "change_in_work_function_eV": 0.03, "segregation_energy_eV": -0.54}, "change_in_work_of_separation_eV_per_guest": {"r²SCAN": -0.1, "PBEsol": 0.0, "RPBE": -0.08}, "at_this_coverage": {"r²SCAN": {"J_m2": -0.01, "percent_of_the_clean_work": -0.8}}, "agreement": "In r²SCAN and RPBE it lowers the work of separation of the boundary. In PBEsol the value is within 0.05 eV of zero. They span 0.10 eV, or 100% of the largest."}, "with_the_guest_left_where_that_cut_finds_it": "the same form"}, "structure": {"about": "The lowest form at the boundary, relaxed in r²SCAN, in Å, from the guest outwards. The boundary is normal to z.", "cell": [[11.984, 0.0, 0.0], [0.0, 10.184, 0.0], [0.0, 0.0, 27.392]], "atoms": "Si 0.00 0.00 0.00; Al -1.96 -0.35 -1.69; Al 1.97 -0.34 -1.69; Al 1.97 -0.29 1.71; Al 0.00 -2.26 1.33; Al -1.97 -0.29 1.71; Al 0.01 1.74 -1.97; Al 0.00 1.78 1.96; Al 0.01 -2.37 -1.27; Al -2.00 1.99 0.00; Al 2.01 1.99 0.00; Al 0.01 -0.69 -3.60; Al 0.00 -0.65 3.62; Al -3.99 0.02 -0.01; Al 4.00 0.02 -0.01; Al 0.00 4.04 -0.04; Al -1.99 -2.67 3.14; Al -1.99 1.31 -3.91; Al 2.00 -2.67 3.14; Al 1.99 -4.11 0.37; Al -1.99 -4.11 0.37; Al -1.98 -2.71 -3.12; Al 2.00 1.31 -3.91; Al 2.00 -2.71 -3.13; Al -1.99 1.35 3.92; Al 2.00 1.35 3.92; Al -1.98 3.70 -2.16; Al 2.00 3.70 -2.16; Al -1.99 3.72 2.16; Al 2.00 3.72 2.16; Al 3.99 -2.28 1.33; Al -3.99 -2.28 1.34; Al -3.99 1.77 -2.01; Al -3.98 -2.38 -1.26; Al -3.99 1.79 2.00; Al 4.00 1.77 -2.01; Al 4.00 1.79 2.00; Al 4.00 -2.38 -1.27; Al 0.00 -4.62 2.59; Al 0.01 -4.66 -2.62; Al 0.01 3.25 -4.27; Al 0.00 3.30 4.25; Al -3.98 -0.68 -3.58; Al 3.99 -0.68 -3.58; Al -3.98 -0.64 3.60; Al 3.99 -0.64 3.60; Al -3.99 4.04 -0.04; Al 3.99 4.04 -0.04; Al 0.00 -3.04 5.07; Al 0.01 0.88 -5.86; Al -1.99 -1.06 5.49; Al 2.00 -1.06 5.49; Al -1.99 -1.10 -5.49; Al 0.01 -3.08 -5.08; Al 0.01 0.93 5.87; Al 2.01 -1.10 -5.49; Al -5.99 -0.34 -1.73; Al -5.99 -0.29 1.74; Al -5.99 1.98 0.00; Al -3.99 -4.63 2.59; Al 3.99 -4.63 2.59; Al -3.98 -4.66 -2.62; Al 4.00 -4.66 -2.62; Al -3.98 3.26 -4.29; Al -3.99 3.30 4.27; Al 4.00 3.26 -4.29; Al 4.00 3.30 4.27; Al -1.99 -4.98 4.64; Al 2.00 -4.98 4.64; Al -1.99 -5.01 -4.64; Al 2.01 -5.01 -4.64; Al -3.99 -3.04 5.08; Al 4.00 -3.04 5.08; Al -1.99 2.85 -6.24; Al -3.98 0.88 -5.86; Al 2.01 2.85 -6.24; Al -3.98 -3.07 -5.08; Al 4.00 0.88 -5.87; Al -3.99 0.92 5.88; Al 4.01 -3.07 -5.09; Al -1.99 2.89 6.25; Al 4.00 0.92 5.88; Al 2.01 2.89 6.25; Al -5.99 -2.68 3.14; Al -5.98 -2.71 -3.13; Al -5.98 1.31 -3.93; Al -5.99 -4.12 0.37; Al -5.99 1.35 3.94; Al -5.98 3.71 -2.15; Al -5.99 3.72 2.16; Al 0.01 -1.46 7.44; Al 0.01 -1.50 -7.44; Al -1.99 -3.41 7.03; Al -1.99 0.46 -7.81; Al 2.01 -3.41 7.04; Al 2.01 0.46 -7.81; Al -1.98 0.51 7.82; Al -1.98 -3.45 -7.04; Al 2.01 0.51 7.82; Al 2.01 -3.45 -7.04; Al -5.99 -1.06 5.49; Al -5.98 -1.10 -5.48; Al 0.01 4.79 -6.65; Al 0.01 4.84 6.64; Al 0.01 2.45 -8.19; Al 0.01 2.49 8.20; Al -3.99 -1.46 7.44; Al -3.98 -1.50 -7.44; Al 4.01 -1.46 7.44; Al 4.01 -1.50 -7.44; Al -5.99 -4.98 4.65; Al -5.98 -5.01 -4.64; Al -5.98 2.85 -6.25; Al -3.98 4.80 -6.66; Al -5.98 2.89 6.25; Al 4.01 4.80 -6.66; Al -3.99 4.84 6.65; Al 4.01 4.84 6.65; Al -3.98 2.45 -8.19; Al 4.01 2.45 -8.19; Al -3.98 2.49 8.20; Al 4.01 2.49 8.20; Al 0.02 0.04 -9.75; Al 0.01 0.08 9.76; Al -1.98 -1.87 9.41; Al 2.01 -1.87 9.41; Al 0.01 -3.78 9.05; Al 0.02 -3.82 -9.05; Al -1.98 -1.92 -9.43; Al 2.01 -1.92 -9.43; Al -5.98 -3.41 7.03; Al -5.98 0.46 -7.81; Al -5.98 0.51 7.82; Al -5.98 -3.45 -7.04; Al -1.98 4.43 -8.61; Al 2.01 4.43 -8.61; Al -1.98 4.46 8.60; Al 2.01 4.46 8.60; Al -1.98 2.04 -10.08; Al 2.01 2.04 -10.08; Al -1.98 2.08 10.10; Al 2.01 2.08 10.10; Al -3.98 0.04 -9.75; Al -3.98 0.08 9.76; Al 4.01 0.04 -9.75; Al 4.01 0.08 9.76; Al -3.98 -3.78 9.06; Al -3.98 -3.82 -9.05; Al 4.01 -3.78 9.06; Al 4.01 -3.82 -9.05; Al -5.98 -1.87 9.41; Al 0.02 4.07 -10.55; Al 0.01 4.10 10.56; Al -5.98 -1.92 -9.43; Al -5.98 4.43 -8.61; Al -5.98 4.46 8.61; Al 0.02 -2.34 -11.53; Al 0.02 -2.32 11.54; Al -1.98 -0.37 11.69; Al 2.01 -0.37 11.69; Al -1.98 -0.41 -11.70; Al 2.01 -0.41 -11.70; Al -5.98 2.04 -10.07; Al -5.98 2.08 10.10; Al -1.98 -4.13 11.08; Al -3.98 4.07 -10.55; Al 2.02 -4.14 11.08; Al 4.01 4.07 -10.55; Al -3.98 4.10 10.56; Al 4.01 4.10 10.56; Al -1.98 -4.17 -11.11; Al 2.01 -4.17 -11.11; Al 0.02 1.67 -11.95; Al 0.02 1.73 11.97; Al -3.98 -2.34 -11.54; Al -3.98 -2.32 11.54; Al 4.01 -2.34 -11.54; Al 4.01 -2.32 11.54; Al -3.98 1.67 -11.95; Al 4.01 1.67 -11.95; Al -3.98 1.73 11.97; Al 4.01 1.73 11.97; Al -1.98 3.67 -12.36; Al 2.01 3.67 -12.36; Al -5.98 -0.37 11.69; Al -1.98 3.77 12.43; Al -5.98 -0.41 -11.70; Al 2.01 3.77 12.43; Al -5.97 -4.14 11.08; Al -5.98 -4.17 -11.11; Al 0.02 -0.59 13.69; Al -1.98 1.37 13.69; Al 2.01 1.37 13.69; Al -1.98 -2.65 13.67; Al 2.01 -2.65 13.67; Al 0.02 -4.69 -13.37; Al -5.98 3.67 -12.36; Al -3.98 -0.59 13.69; Al 4.01 -0.59 13.69; Al -5.98 3.77 12.43; Al -3.98 -4.69 -13.37; Al 4.01 -4.69 -13.37; Al -5.98 1.37 13.69; Al -5.98 -2.65 13.67"}, "run_times": ["relaxations with the learned potential PET-MAD, which propose the guest's sites, 3 runs (204 to 256 atoms): 320 to 532 s each on 16 vCPUs (AMD EPYC, Intel Xeon).", "r²SCAN relaxation, 21 runs (204 to 257 atoms): 44 to 268 s each on 8 vCPUs (AMD EPYC, Intel Xeon).", "r²SCAN single point, with a search for lower electronic states, in the DFT code (256 atoms): 177 s on 32 vCPUs (Intel Xeon).", "r²SCAN single point, with a search for lower electronic states, in the DFT code (256 atoms): 20 s on one H100.", "PBEsol stresses of the perfect crystal, for its lattice, in the DFT code (1 atoms): 4 s on 16 vCPUs (AMD EPYC).", "PBEsol single point, with a search for lower electronic states, in the DFT code, 4 runs (204 to 256 atoms): 13 to 30 s each on one H100.", "RPBE stresses of the perfect crystal, for its lattice, in the DFT code (1 atoms): 4 s on 16 vCPUs (AMD EPYC).", "RPBE single point, with a search for lower electronic states, in the DFT code, 4 runs (204 to 256 atoms): 14 to 21 s each on one H100.", "r²SCAN single point, with a search for lower electronic states, in the DFT code, 11 runs (204 to 205 atoms): 210 to 473 s each on 16 vCPUs (AMD EPYC, Intel Xeon, Intel Xeon 6975P-C).", "PBEsol single point, with a search for lower electronic states, in the DFT code, 2 runs (204 atoms): 137 to 224 s each on 16 vCPUs (AMD EPYC, Intel Xeon 6975P-C).", "RPBE single point, with a search for lower electronic states, in the DFT code, 2 runs (204 atoms): 220 to 230 s each on 16 vCPUs (Intel Xeon, Intel Xeon 6975P-C)."]}